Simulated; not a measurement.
{"material": "Fm-3m GeTe(110) on R-3c AlF₃(10-14)", "family": "junctions of semiconductors and insulators", "design": {"substrate": "AlF3", "film": "GeTe Fm-3m", "fit": 1}, "method": "One abrupt interface between two stoichiometric slabs in vacuum, at 0 K, with the film strained to the substrate. Indices are on the axes of each space group's standard setting. Each crystal was relaxed beforehand in r²SCAN+rVV10 in VASP. The learned potential PET-MAD ranked its faces and endings, and with D3 chose the arrangement, and but for magnetic metals and some other magnets set the film's thinning and inner displacements and each slab's far face, which DFT holds as they are. r²SCAN+rVV10 in our DFT code (PAW, 480 eV, dipole correction) relaxed up to 6 Å on each side of the interface, and the same atoms of each slab alone, for up to three pairs of endings. The values are those of the pair with the highest work of separation less the cost of its two cuts, which is the potential's less what the bare slabs gain in DFT. Band edges are those of the unstrained bulk crystals in HSE06, plus any spin–orbit shift from r²SCAN in VASP, lined up by the atoms' potentials in each slab's middle, and followed to the interface along any field there.", "check_against_measurements": {"summary": "The valence offsets were compared with published measurements on 103 pairs, whatever face was measured, and the conduction offsets on 40, many of them derived from measured gaps. They were 0.91 and 0.93 eV off (root mean square). Half of the valence offsets were within 0.38 eV, but 19 missed by over 1 eV, and the worst by 3.9 eV. Sorted afterwards, those with a face that is said to be made neutral by a partly filled plane, or with a warning of a field, did no better than predicting no change, and those with a gap of over 6 eV were about 1.2 eV off. The work and the dipole are unchecked. About a fifth of the library was added after this comparison: most of its magnets, ordered alloys and semimetals, every crystal of over 24 atoms, and those with Pr, Nd or a noble gas.", "properties": {"valence offset": {"bar": "missed, with a mean error in a change of 0.92 eV, against a bar of 0.35 and 1.76 for predicting no change", "least_change_taken_as_resolved": "0.95 eV"}, "conduction offset": {"bar": "missed, with a mean error in a change of 0.70 eV, against a bar of 0.35 and 1.42 for predicting no change", "least_change_taken_as_resolved": "0.95 eV"}}}, "known_limit": "Our DFT code often warns that a k-mesh, which is shifted off Γ, lacks the crystal's symmetry. For 107 bulk crystals with that warning, the HSE06 gaps were within 0.1 eV of VASP's. Its effect on the slabs is untested.", "warnings": ["Spin–orbit coupling may close or invert GeTe's gap, which these edges don't allow for, so they may be out by a few tenths of an eV.", "Nothing tests how far the two crystals would react in time, or whether this interface could be grown. Other faces, endings or oxygen contents can give very different values."], "caution": "Some of these results are doubtful; see the notes after them.", "substrate": {"formula": "AlF3", "space_group": "R-3c", "lattice_lengths_A": [4.795, 4.795, 12.48], "face": "(10-14)", "cells_in_the_ending": 1, "outer_planes_before_relaxing": "F₂, Al₂F₂ at 1.0 Å, F₂ at 2.0 Å, F₂ at 2.5 Å", "on_the_relaxed_bare_face": "each element's outermost atom lies at a depth of 0.0 Å for F and 1.4 Å for Al", "hse06_gap_eV": 10.75, "r2scan_rvv10_gap_without_spin_orbit_coupling_eV": 9.22, "spin_orbit_coupling_included": false, "bare_ionisation_energy_eV": 14.04, "bare_electron_affinity_eV": 3.29}, "film": {"formula": "GeTe", "space_group": "Fm-3m", "lattice_lengths_A": [5.945, 5.945, 5.945], "face": "(110)", "cells_in_the_ending": 1, "outer_planes_before_relaxing": "GeTe, GeTe at 2.1 Å", "on_the_relaxed_bare_face": "each element's outermost atom lies at a depth of 0.0 Å for Te and 0.3 Å for Ge", "note": "The lattice lengths are the unstrained crystal's, and the bare levels the strained film's.", "hse06_gap_eV": 0.28, "r2scan_rvv10_gap_without_spin_orbit_coupling_eV": 0.12, "spin_orbit_coupling_included": true, "bare_ionisation_energy_eV": 4.57, "bare_electron_affinity_eV": 4.29}, "fit": "4 cells of GeTe(110) on 3 of AlF₃(10-14), with [1-10] along [3-2-1-1], in 99.6 Å² and 280 atoms; the film is strained by +0.9% and −1.2% in the plane and +0.0% along its normal", "values": {"valence_offset_eV": 7.81, "conduction_offset_eV": -2.65, "work_of_separation_J_per_m2": 0.32, "shortest_distance_across_A": 2.57, "interface_dipole_eV": -1.66, "alignment": "straddling (type I), with the lower conduction edge in GeTe and the higher valence edge in GeTe"}, "standard_errors": {}, "definitions": {"valence_offset_eV": "The film's valence edge less the substrate's.", "conduction_offset_eV": "The film's conduction edge less the substrate's.", "work_of_separation_J_per_m2": "The energy to part the interface into two relaxed slabs, with the film still strained.", "shortest_distance_across_A": "The shortest distance between an atom of the substrate and one of the film.", "interface_dipole_eV": "How far joining raises the film's levels against the substrate's, from where a common vacuum level puts them."}, "search": ["the learned potential PET-MAD, with D3's dispersion, relaxed 30 placings of 3 pairs of endings, and has a work of separation of 0.38 J/m² for this one", "AlF₃ ends, before relaxing and in one cell of its face, in F₂, Al₂F₂ at 1.0 Å, F₂ at 2.0 Å, F₂ at 2.5 Å", "GeTe ends, before relaxing and in one cell of its face, in GeTe, GeTe at 2.1 Å"], "other_endings": ["in the same DFT with AlF₃ ending in F, F at 0.5 Å, Al₂F₂ at 1.5 Å, F₂ at 2.5 Å (the cut goes through a plane of F₂, and leaves it partly filled, with F), which ranks 0.13 J/m² behind: valence offset +8.98 eV, conduction offset −1.48 eV, dipole −0.44 eV and work of separation 0.19 J/m², with a bare ionisation energy of 14.00 eV for AlF₃ and Ge–F nearest across (its joined cell's furthest atom, of F, moved 2.47 Å; less sure, for a rearranged joined cell and a rearranged bare slab)", "in the same DFT with AlF₃ ending in F₂, Al₂F₂ at 1.5 Å, F₂ at 2.5 Å, F₂ at 3.0 Å, which ranks 0.15 J/m² behind: valence offset +9.06 eV, conduction offset −1.40 eV, dipole −0.39 eV and work of separation 0.18 J/m², with a bare ionisation energy of 14.03 eV for AlF₃ and Ge–F nearest across (its joined cell's furthest atom, of F, moved 2.30 Å; less sure, for a rearranged joined cell and a rearranged bare slab)"], "bonding": "shortest distance across 2.57 Å (Ge–F, the film's atom first); contacts within 1.17 times their covalent radii and 0.7 Å of both atoms' shortest: Te–Al 2.0 per nm² at 2.96–2.98 Å", "structure": {"cell_A": [[4.795, 6.925, 0.0], [-9.59, 6.925, 0.0], [0.0, 0.0, 57.6]], "symbols": "F F Al Al F F F F F F Al Al F F F F F F Al Al F F F F F F Al Al F F F F F F Al Al F F F F F F Al Al F F F F F F Al Al F F F F F F Al Al F F F F F F Al Al F F F F F F Al Al F F F F F F Al Al F F F F F F Al Al F F F F F F Al Al F F F F F F Al Al F F F F F F Al Al F F F F F F Al Al F F F F F F Al Al F F F F F F Al Al F F F F F F Al Al F F F F F F Al Al F F F F F F Al Al F F F F F F Al Al F F F F F F Al Al F F F F F F Al Al F F F F Ge Te Ge Te Ge Te Ge Te Ge Te Ge Te Ge Te Ge Te Ge Te Ge Te Ge Te Ge Te Ge Te Ge Te Ge Te Ge Te Ge Te Ge Te Ge Te Ge Te Ge Te Ge Te Ge Te Ge Te Ge Te Ge Te Ge Te Ge Te Ge Te Ge Te Ge Te Ge Te Ge Te Ge Te Ge Te Ge Te Ge Te Ge Te Ge Te Ge Te Ge Te Ge Te Ge Te Ge Te", "substrate_atoms": 192, "positions_from_the_learned_potential_A": [[-6.47, 4.71, 7.29], [-3.16, 8.19, 7.31], [-2.44, 7.96, 8.78], [-2.36, 11.42, 8.78], [-1.9, 9.68, 8.88], [-7.68, 6.22, 8.88], [-3.87, 11.0, 9.64], [-0.92, 7.55, 9.64], [-3.39, 8.26, 10.25], [-6.2, 4.8, 10.24], [-4.77, 4.33, 11.2], [-0.02, 7.79, 11.21], [-4.29, 13.0, 11.23], [-0.5, 9.53, 11.23], [-1.47, 7.37, 12.17], [-3.32, 10.84, 12.17], [-5.73, 4.59, 12.72], [-3.86, 8.05, 12.72], [-2.4, 7.64, 13.7], [-2.4, 11.1, 13.7], [-1.91, 9.37, 13.7], [-7.68, 5.91, 13.7], [-3.84, 10.69, 14.7], [-0.96, 7.23, 14.7], [-3.35, 7.9, 15.2], [-1.44, 11.37, 15.2], [-4.8, 4.03, 16.2], [0.0, 7.5, 16.2], [-4.31, 12.69, 16.2], [-0.48, 9.23, 16.2], [-1.44, 7.09, 17.19], [-3.35, 10.55, 17.19], [-5.75, 4.3, 17.69], [-3.84, 7.76, 17.69], [-2.4, 7.35, 18.69], [-2.4, 10.82, 18.69], [-1.91, 9.08, 18.69], [-7.68, 5.62, 18.69], [-3.84, 10.41, 19.68], [-0.96, 6.95, 19.68], [-3.35, 7.62, 20.19], [-1.44, 11.08, 20.19], [-4.8, 3.75, 21.18], [0.0, 7.21, 21.18], [-4.31, 12.4, 21.18], [-0.48, 8.94, 21.18], [-6.29, 6.77, 22.09], [-3.38, 10.25, 22.27], [-0.95, 10.91, 22.74], [-3.88, 7.48, 22.73], [-2.46, 7.05, 23.72], [-2.39, 10.53, 23.74], [-1.95, 8.78, 23.79], [-2.9, 12.25, 23.74], [-3.78, 10.13, 24.88], [-5.68, 6.6, 24.46], [-3.39, 7.27, 25.3], [-1.42, 10.77, 25.3], [-4.7, 3.44, 26.14], [-5.0, 6.84, 26.07], [-4.41, 12.11, 26.21], [-0.47, 8.64, 26.18], [-6.41, 6.38, 26.88], [-5.36, 10.42, 27.78], [3.12, 4.71, 7.29], [-7.95, 8.19, 7.31], [-7.24, 7.96, 8.78], [2.44, 4.5, 8.78], [-6.69, 9.68, 8.88], [1.91, 6.22, 8.88], [0.92, 4.08, 9.64], [-5.72, 7.55, 9.64], [-8.19, 8.26, 10.25], [-6.2, 11.72, 10.24], [-4.77, 11.26, 11.2], [-4.82, 7.79, 11.21], [0.5, 6.07, 11.23], [-5.3, 9.53, 11.23], [-6.27, 7.37, 12.17], [1.47, 3.91, 12.17], [-5.73, 11.52, 12.72], [-8.66, 8.05, 12.72], [-7.19, 7.64, 13.7], [2.4, 4.18, 13.7], [-6.71, 9.37, 13.7], [1.91, 5.91, 13.7], [0.96, 3.77, 14.7], [-5.75, 7.23, 14.7], [-8.15, 7.9, 15.2], [-6.24, 11.37, 15.2], [-4.8, 10.96, 16.2], [-4.8, 7.5, 16.2], [0.48, 5.76, 16.2], [-5.28, 9.23, 16.2], [-6.24, 7.09, 17.19], [1.44, 3.63, 17.19], [-5.75, 11.22, 17.69], [-8.63, 7.76, 17.69], [-7.19, 7.35, 18.69], [2.4, 3.89, 18.69], [-6.71, 9.08, 18.69], [1.91, 5.62, 18.69], [0.96, 3.48, 19.68], [-5.75, 6.95, 19.68], [-8.15, 7.62, 20.19], [-6.24, 11.08, 20.19], [-4.8, 10.67, 21.18], [-4.8, 7.21, 21.18], [0.48, 5.48, 21.18], [-5.28, 8.94, 21.18], [3.37, 6.79, 22.23], [1.49, 3.33, 22.09], [-5.73, 10.97, 22.71], [-8.66, 7.48, 22.7], [-7.18, 7.06, 23.59], [2.38, 3.59, 23.58], [-6.66, 8.79, 23.62], [1.88, 5.34, 23.68], [0.88, 3.14, 24.46], [3.8, 6.63, 24.81], [-8.07, 7.39, 25.13], [-6.35, 10.82, 25.13], [-5.01, 10.39, 26.14], [-9.41, 6.98, 26.13], [0.54, 5.14, 26.19], [-5.29, 8.61, 26.12], [-9.04, 7.12, 27.77], [1.6, 2.86, 26.84], [-1.68, 4.71, 7.29], [1.64, 8.19, 7.31], [2.35, 7.96, 8.78], [-2.36, 4.5, 8.78], [-1.9, 2.76, 8.88], [-2.89, 6.22, 8.88], [-3.87, 4.08, 9.64], [3.87, 7.55, 9.64], [1.4, 8.26, 10.25], [-1.4, 4.8, 10.24], [0.02, 4.33, 11.2], [-0.02, 0.87, 11.21], [-4.29, 6.07, 11.23], [-0.5, 2.61, 11.23], [3.32, 7.37, 12.17], [-3.32, 3.91, 12.17], [-0.93, 4.59, 12.72], [0.93, 8.05, 12.72], [2.4, 7.64, 13.7], [-2.4, 4.18, 13.7], [-1.91, 2.44, 13.7], [-2.88, 5.91, 13.7], [-3.84, 3.77, 14.7], [3.84, 7.23, 14.7], [1.44, 7.9, 15.2], [-1.44, 4.44, 15.2], [0.0, 4.03, 16.2], [-0.0, 0.57, 16.2], [-4.31, 5.76, 16.2], [-0.48, 2.3, 16.2], [3.35, 7.09, 17.19], [-3.35, 3.63, 17.19], [-0.96, 4.3, 17.69], [0.96, 7.76, 17.69], [2.4, 7.35, 18.69], [-2.4, 3.89, 18.69], [-1.91, 2.16, 18.69], [-2.88, 5.62, 18.69], [-3.84, 3.48, 19.68], [3.84, 6.95, 19.68], [1.44, 7.62, 20.19], [-1.44, 4.15, 20.19], [0.0, 3.75, 21.18], [-0.0, 0.29, 21.18], [-4.31, 5.48, 21.18], [-0.48, 2.02, 21.18], [-1.45, 6.82, 22.24], [-3.34, 3.34, 22.22], [-0.92, 4.02, 22.72], [0.95, 7.49, 22.74], [2.4, 7.06, 23.71], [-2.34, 3.59, 23.7], [-1.87, 1.85, 23.73], [-2.9, 5.31, 23.74], [-3.76, 3.14, 24.71], [-1.02, 6.59, 24.73], [1.46, 7.3, 25.31], [-1.4, 3.85, 25.29], [0.18, 3.36, 26.07], [-0.04, 6.86, 26.14], [-4.3, 5.19, 26.21], [-0.56, 1.71, 26.16], [-0.84, 6.67, 27.61], [-3.79, 3.19, 27.54], [-0.15, 8.85, 50.02], [2.43, 6.96, 50.31], [-1.28, 1.86, 48.43], [-3.57, 3.52, 48.19], [-0.16, 8.86, 45.91], [2.41, 6.98, 46.0], [-1.23, 1.83, 43.96], [-3.63, 3.56, 43.96], [-0.03, 8.75, 41.86], [2.37, 7.02, 41.86], [-1.23, 1.83, 39.76], [-3.63, 3.56, 39.76], [-0.03, 8.75, 37.66], [2.37, 7.02, 37.66], [-1.23, 1.83, 35.56], [-3.63, 3.56, 35.56], [0.12, 8.63, 33.58], [2.33, 7.02, 33.51], [-1.25, 1.77, 31.1], [-3.64, 3.56, 31.38], [-0.13, 8.81, 29.55], [2.39, 6.91, 29.18], [-4.95, 12.31, 50.02], [-2.36, 10.42, 50.31], [-6.07, 5.33, 48.43], [-8.37, 6.98, 48.19], [-4.96, 12.33, 45.91], [-2.38, 10.44, 46.0], [-6.02, 5.29, 43.96], [-8.42, 7.02, 43.96], [-4.83, 12.22, 41.86], [-2.43, 10.48, 41.86], [-6.02, 5.29, 39.76], [-8.42, 7.02, 39.76], [-4.83, 12.22, 37.66], [-2.43, 10.48, 37.66], [-6.02, 5.29, 35.56], [-8.42, 7.02, 35.56], [-4.67, 12.1, 33.57], [-2.42, 10.54, 33.53], [-6.0, 5.3, 31.09], [-8.39, 7.09, 31.35], [-4.92, 12.32, 29.54], [-2.3, 10.47, 29.15], [-2.55, 5.39, 50.02], [0.04, 3.5, 50.31], [1.12, 5.33, 48.43], [-1.17, 6.98, 48.19], [-2.56, 5.4, 45.91], [0.01, 3.51, 46.0], [1.17, 5.29, 43.96], [-1.23, 7.02, 43.96], [-2.43, 5.29, 41.86], [-0.03, 3.56, 41.86], [1.17, 5.29, 39.76], [-1.23, 7.02, 39.76], [-2.43, 5.29, 37.66], [-0.03, 3.56, 37.66], [1.17, 5.29, 35.56], [-1.23, 7.02, 35.56], [-2.57, 5.42, 33.58], [-0.03, 3.52, 33.52], [1.17, 5.28, 31.1], [-1.25, 6.98, 31.37], [-2.35, 5.18, 29.49], [-0.18, 3.56, 29.23], [-7.34, 8.85, 50.02], [-4.76, 6.96, 50.31], [-3.67, 8.79, 48.43], [-5.97, 10.44, 48.19], [-7.35, 8.86, 45.91], [-4.78, 6.98, 46.0], [-3.63, 8.75, 43.96], [-6.02, 10.48, 43.96], [-7.22, 8.75, 41.86], [-4.83, 7.02, 41.86], [-3.63, 8.75, 39.76], [-6.02, 10.48, 39.76], [-7.22, 8.75, 37.66], [-4.83, 7.02, 37.66], [-3.63, 8.75, 35.56], [-6.02, 10.48, 35.56], [-7.38, 8.87, 33.56], [-4.79, 7.02, 33.51], [-3.56, 8.81, 31.11], [-6.04, 10.45, 31.35], [-7.08, 8.68, 29.4], [-4.78, 7.16, 29.24]], "relaxed_positions_A": [[-6.47, 4.71, 7.29], [-3.16, 8.19, 7.31], [-2.44, 7.96, 8.78], [-2.36, 11.42, 8.78], [-1.9, 9.68, 8.88], [-7.68, 6.22, 8.88], [-3.87, 11.0, 9.64], [-0.92, 7.55, 9.64], [-3.39, 8.26, 10.25], [-6.2, 4.8, 10.24], [-4.77, 4.33, 11.2], [-0.02, 7.79, 11.21], [-4.29, 13.0, 11.23], [-0.5, 9.53, 11.23], [-1.47, 7.37, 12.17], [-3.32, 10.84, 12.17], [-5.73, 4.59, 12.72], [-3.86, 8.05, 12.72], [-2.4, 7.64, 13.7], [-2.4, 11.1, 13.7], [-1.91, 9.37, 13.7], [-7.68, 5.91, 13.7], [-3.84, 10.69, 14.7], [-0.96, 7.23, 14.7], [-3.35, 7.9, 15.2], [-1.44, 11.37, 15.2], [-4.8, 4.03, 16.2], [0.0, 7.5, 16.2], [-4.31, 12.69, 16.2], [-0.48, 9.23, 16.2], [-1.44, 7.09, 17.19], [-3.35, 10.55, 17.19], [-5.75, 4.3, 17.69], [-3.84, 7.76, 17.69], [-2.4, 7.35, 18.69], [-2.4, 10.82, 18.69], [-1.91, 9.08, 18.69], [-7.68, 5.62, 18.69], [-3.84, 10.41, 19.68], [-0.96, 6.95, 19.68], [-3.35, 7.62, 20.19], [-1.44, 11.08, 20.19], [-4.8, 3.75, 21.18], [0.0, 7.21, 21.18], [-4.31, 12.4, 21.18], [-0.48, 8.94, 21.18], [-6.28, 6.78, 22.09], [-3.39, 10.26, 22.25], [-0.96, 10.91, 22.71], [-3.87, 7.47, 22.7], [-2.46, 7.06, 23.74], [-2.39, 10.53, 23.74], [-1.96, 8.79, 23.76], [-2.87, 12.26, 23.71], [-3.79, 10.15, 24.85], [-5.67, 6.66, 24.47], [-3.38, 7.25, 25.29], [-1.4, 10.75, 25.25], [-4.69, 3.44, 26.15], [-5.02, 6.86, 26.14], [-4.43, 12.13, 26.18], [-0.44, 8.65, 26.16], [-6.51, 6.39, 26.79], [-5.42, 10.45, 27.75], [3.12, 4.71, 7.29], [-7.95, 8.19, 7.31], [-7.24, 7.96, 8.78], [2.44, 4.5, 8.78], [-6.69, 9.68, 8.88], [1.91, 6.22, 8.88], [0.92, 4.08, 9.64], [-5.72, 7.55, 9.64], [-8.19, 8.26, 10.25], [-6.2, 11.72, 10.24], [-4.77, 11.26, 11.2], [-4.82, 7.79, 11.21], [0.5, 6.07, 11.23], [-5.3, 9.53, 11.23], [-6.27, 7.37, 12.17], [1.47, 3.91, 12.17], [-5.73, 11.52, 12.72], [-8.66, 8.05, 12.72], [-7.19, 7.64, 13.7], [2.4, 4.18, 13.7], [-6.71, 9.37, 13.7], [1.91, 5.91, 13.7], [0.96, 3.77, 14.7], [-5.75, 7.23, 14.7], [-8.15, 7.9, 15.2], [-6.24, 11.37, 15.2], [-4.8, 10.96, 16.2], [-4.8, 7.5, 16.2], [0.48, 5.76, 16.2], [-5.28, 9.23, 16.2], [-6.24, 7.09, 17.19], [1.44, 3.63, 17.19], [-5.75, 11.22, 17.69], [-8.63, 7.76, 17.69], [-7.19, 7.35, 18.69], [2.4, 3.89, 18.69], [-6.71, 9.08, 18.69], [1.91, 5.62, 18.69], [0.96, 3.48, 19.68], [-5.75, 6.95, 19.68], [-8.15, 7.62, 20.19], [-6.24, 11.08, 20.19], [-4.8, 10.67, 21.18], [-4.8, 7.21, 21.18], [0.48, 5.48, 21.18], [-5.28, 8.94, 21.18], [3.38, 6.81, 22.22], [1.48, 3.34, 22.08], [-5.76, 10.96, 22.67], [-8.63, 7.47, 22.67], [-7.16, 7.08, 23.61], [2.36, 3.61, 23.59], [-6.68, 8.82, 23.6], [1.88, 5.35, 23.64], [0.86, 3.2, 24.46], [3.79, 6.63, 24.79], [-8.1, 7.4, 25.09], [-6.33, 10.85, 25.09], [-5.01, 10.41, 26.12], [-9.42, 6.99, 26.13], [0.57, 5.17, 26.15], [-5.27, 8.64, 26.09], [-9.0, 7.15, 27.75], [1.67, 2.82, 26.74], [-1.68, 4.71, 7.29], [1.64, 8.19, 7.31], [2.35, 7.96, 8.78], [-2.36, 4.5, 8.78], [-1.9, 2.76, 8.88], [-2.89, 6.22, 8.88], [-3.87, 4.08, 9.64], [3.87, 7.55, 9.64], [1.4, 8.26, 10.25], [-1.4, 4.8, 10.24], [0.02, 4.33, 11.2], [-0.02, 0.87, 11.21], [-4.29, 6.07, 11.23], [-0.5, 2.61, 11.23], [3.32, 7.37, 12.17], [-3.32, 3.91, 12.17], [-0.93, 4.59, 12.72], [0.93, 8.05, 12.72], [2.4, 7.64, 13.7], [-2.4, 4.18, 13.7], [-1.91, 2.44, 13.7], [-2.88, 5.91, 13.7], [-3.84, 3.77, 14.7], [3.84, 7.23, 14.7], [1.44, 7.9, 15.2], [-1.44, 4.44, 15.2], [0.0, 4.03, 16.2], [0.0, 0.57, 16.2], [-4.31, 5.76, 16.2], [-0.48, 2.3, 16.2], [3.35, 7.09, 17.19], [-3.35, 3.63, 17.19], [-0.96, 4.3, 17.69], [0.96, 7.76, 17.69], [2.4, 7.35, 18.69], [-2.4, 3.89, 18.69], [-1.91, 2.16, 18.69], [-2.88, 5.62, 18.69], [-3.84, 3.48, 19.68], [3.84, 6.95, 19.68], [1.44, 7.62, 20.19], [-1.44, 4.15, 20.19], [0.0, 3.75, 21.18], [0.0, 0.29, 21.18], [-4.31, 5.48, 21.18], [-0.48, 2.02, 21.18], [-1.45, 6.83, 22.22], [-3.35, 3.36, 22.21], [-0.93, 4.03, 22.7], [0.96, 7.49, 22.71], [2.4, 7.07, 23.71], [-2.33, 3.61, 23.72], [-1.88, 1.86, 23.69], [-2.89, 5.32, 23.7], [-3.77, 3.17, 24.69], [-1.01, 6.61, 24.7], [1.44, 7.31, 25.25], [-1.39, 3.88, 25.26], [0.19, 3.38, 26.14], [-0.04, 6.87, 26.13], [-4.34, 5.19, 26.21], [-0.54, 1.72, 26.13], [-0.95, 6.64, 27.52], [-3.69, 3.18, 27.47], [-0.14, 8.82, 49.93], [2.44, 6.94, 50.21], [-1.27, 1.84, 48.33], [-3.56, 3.49, 48.09], [-0.15, 8.84, 45.82], [2.42, 6.95, 45.9], [-1.22, 1.8, 43.87], [-3.62, 3.54, 43.87], [-0.02, 8.73, 41.77], [2.38, 7.0, 41.77], [-1.22, 1.8, 39.67], [-3.62, 3.54, 39.67], [-0.02, 8.73, 37.56], [2.38, 7.0, 37.56], [-1.22, 1.8, 35.46], [-3.62, 3.54, 35.46], [0.14, 8.62, 33.52], [2.38, 6.95, 33.35], [-1.26, 1.72, 30.99], [-3.6, 3.5, 31.28], [-0.1, 8.76, 29.46], [2.38, 6.88, 29.04], [-4.94, 12.29, 49.93], [-2.35, 10.4, 50.21], [-6.06, 5.3, 48.33], [-8.36, 6.96, 48.09], [-4.95, 12.3, 45.82], [-2.37, 10.42, 45.9], [-6.01, 5.27, 43.87], [-8.41, 7.0, 43.87], [-4.82, 12.19, 41.77], [-2.42, 10.46, 41.77], [-6.01, 5.27, 39.67], [-8.41, 7.0, 39.67], [-4.82, 12.19, 37.56], [-2.42, 10.46, 37.56], [-6.01, 5.27, 35.46], [-8.41, 7.0, 35.46], [-4.66, 12.08, 33.51], [-2.37, 10.49, 33.37], [-5.98, 5.27, 31.01], [-8.34, 7.04, 31.27], [-4.87, 12.27, 29.47], [-2.27, 10.48, 29.01], [-2.54, 5.36, 49.93], [0.05, 3.47, 50.21], [1.13, 5.3, 48.33], [-1.16, 6.96, 48.09], [-2.55, 5.38, 45.82], [0.02, 3.49, 45.9], [1.18, 5.27, 43.87], [-1.22, 7.0, 43.87], [-2.42, 5.27, 41.77], [-0.02, 3.54, 41.77], [1.18, 5.27, 39.67], [-1.22, 7.0, 39.67], [-2.42, 5.27, 37.56], [-0.02, 3.54, 37.56], [1.18, 5.27, 35.46], [-1.22, 7.0, 35.46], [-2.58, 5.4, 33.51], [-0.05, 3.51, 33.39], [1.2, 5.27, 31.01], [-1.23, 6.93, 31.27], [-2.35, 5.17, 29.38], [-0.15, 3.51, 29.07], [-7.33, 8.82, 49.93], [-4.75, 6.94, 50.21], [-3.66, 8.77, 48.33], [-5.96, 10.42, 48.09], [-7.34, 8.84, 45.82], [-4.77, 6.95, 45.9], [-3.62, 8.73, 43.87], [-6.01, 10.46, 43.87], [-7.21, 8.73, 41.77], [-4.82, 7.0, 41.77], [-3.62, 8.73, 39.67], [-6.01, 10.46, 39.67], [-7.21, 8.73, 37.56], [-4.82, 7.0, 37.56], [-3.62, 8.73, 35.46], [-6.01, 10.46, 35.46], [-7.39, 8.86, 33.48], [-4.81, 7.01, 33.38], [-3.51, 8.81, 30.98], [-6.01, 10.42, 31.26], [-7.1, 8.68, 29.31], [-4.7, 7.11, 29.09]], "largest_force_eV_per_A": 0.144}, "notes_on_the_results": {"warnings": ["The joined cell has rearranged, moving an atom of F in AlF₃ by 2.2 Å, and another search could end elsewhere."]}, "run_times": ["structure search with the learned potential PET-MAD and D3 (280 atoms): 1,135 s on 16 vCPUs (AMD EPYC).", "r²SCAN+rVV10 potentials and edges of a bulk crystal in our DFT code, 2 runs (2 to 8 atoms): 3 to 9 s each on 16 vCPUs (AMD EPYC).", "HSE06 band edges of a bulk crystal in our DFT code, 2 runs (2 to 8 atoms): 5 to 10 s each on 16 vCPUs (AMD EPYC, Intel Xeon).", "r²SCAN+rVV10 relaxation of a slab in our DFT code, 7 runs (88 to 280 atoms): 80 to 2,147 s each on 16 vCPUs (AMD EPYC, Intel Xeon).", "r²SCAN+rVV10 single point of a slab in our DFT code, 3 runs (280 atoms): 221 to 278 s each on 60 vCPUs (AMD EPYC).", "r²SCAN+rVV10 single point of a slab in our DFT code, 4 runs (88 to 192 atoms): 78 to 118 s each on 16 vCPUs (AMD EPYC, Intel Xeon)."]}